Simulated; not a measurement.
{"material": "Pm-3m LaAlO₃(110) on Pnma CaMnO₃(001)", "family": "junctions of semiconductors and insulators", "design": {"substrate": "CaMnO3", "film": "LaAlO3 Pm-3m", "fit": 1}, "method": "One abrupt interface between two stoichiometric slabs in vacuum, at 0 K, with the film strained to the substrate. Indices are on the axes of each space group's standard setting. Each crystal was relaxed beforehand in r²SCAN+rVV10 in VASP. The learned potential PET-MAD ranked its faces and endings, and with D3 chose the arrangement, and but for magnetic metals and some other magnets set the film's thinning and inner displacements and each slab's far face, which DFT holds as they are. r²SCAN+rVV10 in our DFT code (PAW, 480 eV, dipole correction) relaxed up to 6 Å on each side of the interface, and the same atoms of each slab alone, for up to three pairs of endings. The values are those of the pair with the highest work of separation less the cost of its two cuts, which is the potential's less what the bare slabs gain in DFT. Band edges are those of the unstrained bulk crystals in HSE06, plus any spin–orbit shift from r²SCAN in VASP, lined up by the atoms' potentials in each slab's middle, and followed to the interface along any field there.", "check_against_measurements": {"summary": "The valence offsets were compared with published measurements on 103 pairs, whatever face was measured, and the conduction offsets on 40, many of them derived from measured gaps. They were 0.91 and 0.93 eV off (root mean square). Half of the valence offsets were within 0.38 eV, but 19 missed by over 1 eV, and the worst by 3.9 eV. Sorted afterwards, those with a face that is said to be made neutral by a partly filled plane, or with a warning of a field, did no better than predicting no change, and those with a gap of over 6 eV were about 1.2 eV off. The work and the dipole are unchecked. About a fifth of the library was added after this comparison: most of its magnets, ordered alloys and semimetals, every crystal of over 24 atoms, and those with Pr, Nd or a noble gas.", "properties": {"valence offset": {"bar": "missed, with a mean error in a change of 0.92 eV, against a bar of 0.35 and 1.76 for predicting no change", "least_change_taken_as_resolved": "0.95 eV"}, "conduction offset": {"bar": "missed, with a mean error in a change of 0.70 eV, against a bar of 0.35 and 1.42 for predicting no change", "least_change_taken_as_resolved": "0.95 eV"}}}, "warnings": ["Real CaMnO₃ has another antiferromagnetic order than this one.", "HSE06 can miss a magnet's gap by over 1 eV. It makes those of iron(III)'s and chromium(III)'s oxides too wide, and those of manganese(II)'s compounds too narrow.", "Nothing tests how far the two crystals would react in time, or whether this interface could be grown. Other faces, endings or oxygen contents can give very different values."], "caution": "Some of these results are doubtful; see the notes after them.", "substrate": {"formula": "CaMnO3", "space_group": "Pnma", "lattice_lengths_A": [5.281, 7.41, 5.243], "face": "(001)", "cells_in_the_ending": 1, "outer_planes_before_relaxing": "O₂, O at 0.7 Å, Ca₂Mn₂ at 1.1 Å, O at 1.5 Å", "on_the_relaxed_bare_face": "each element's outermost atom lies at a depth of 0.0 Å for O, 0.8 Å for Ca and 1.0 Å for Mn", "space_group_note": "The group is that without the spins. The cell was relaxed in a magnetic order of lower symmetry.", "hse06_gap_eV": 1.91, "r2scan_rvv10_gap_without_spin_orbit_coupling_eV": 1.12, "spin_orbit_coupling_included": false, "bare_ionisation_energy_eV": 7.36, "bare_electron_affinity_eV": 5.45}, "film": {"formula": "LaAlO3", "space_group": "Pm-3m", "lattice_lengths_A": [3.775, 3.775, 3.775], "face": "(110)", "cells_in_the_ending": 1, "outer_planes_before_relaxing": "O, LaAlO at 1.3 Å, O₂ at 2.7 Å (the cut goes through a plane of O₂, and leaves it partly filled, with O)", "on_the_relaxed_bare_face": "each element's outermost atom lies at a depth of 0.0 Å for O, 1.0 Å for La and 1.1 Å for Al", "note": "The lattice lengths are the unstrained crystal's, and the bare levels the strained film's.", "hse06_gap_eV": 4.87, "r2scan_rvv10_gap_without_spin_orbit_coupling_eV": 4.0, "spin_orbit_coupling_included": true, "bare_ionisation_energy_eV": 7.52, "bare_electron_affinity_eV": 2.65}, "fit": "2 cells of LaAlO₃(110) on 1 of CaMnO₃(001), with [1-10] along [100], in 39.1 Å² and 160 atoms; the film is strained by −1.1% and −1.9% in the plane and +0.9% along its normal", "values": {"valence_offset_eV": 0.2, "conduction_offset_eV": 3.16, "work_of_separation_J_per_m2": 3.57, "shortest_distance_across_A": 1.88, "interface_dipole_eV": 0.35, "alignment": "staggered (type II), with the lower conduction edge in CaMnO₃ and the higher valence edge in LaAlO₃"}, "standard_errors": {}, "definitions": {"valence_offset_eV": "The film's valence edge less the substrate's.", "conduction_offset_eV": "The film's conduction edge less the substrate's.", "work_of_separation_J_per_m2": "The energy to part the interface into two relaxed slabs, with the film still strained.", "shortest_distance_across_A": "The shortest distance between an atom of the substrate and one of the film.", "interface_dipole_eV": "How far joining raises the film's levels against the substrate's, from where a common vacuum level puts them."}, "search": ["the learned potential PET-MAD, with D3's dispersion, relaxed 32 placings, and has a work of separation of 3.67 J/m² for this one", "CaMnO₃ ends, before relaxing and in one cell of its face, in O₂, O at 0.7 Å, Ca₂Mn₂ at 1.1 Å, O at 1.5 Å", "LaAlO₃ ends, before relaxing and in one cell of its face, in O, LaAlO at 1.3 Å, O₂ at 2.7 Å (the cut goes through a plane of O₂, and leaves it partly filled, with O)", "the potential has no spin, and was given Ge in place of Mn"], "other_endings": [], "bonding": "shortest distance across 1.88 Å (O–Mn, the film's atom first); contacts within 1.17 times their covalent radii and 0.7 Å of both atoms' shortest: O–Mn 5.1 per nm² at 1.88 Å, Al–O 5.1 per nm² at 1.93 Å, La–O 10.2 per nm² at 2.41–3.02 Å, O–Ca 10.2 per nm² at 2.46–2.79 Å", "magnetism": ["bulk CaMnO₃ is antiferromagnetic, with 2.7 µB on Mn, which came lowest from 4 collinear starts in VASP's r²SCAN before it was relaxed, by 2 meV for each magnetic atom; longer and non-collinear orders weren't tried, and the real crystal's may differ", "in our DFT code's spheres, which differ from VASP's, its magnetic atoms nearest the interface have 2.4 µB on Mn, against 2.2 µB on Mn at the bare face; inside the slab they have 2.4 µB on Mn", "CaMnO₃'s cells are counted as magnetic ones, and its slab's moments needn't cancel", "with spins started as in the bulk, the joined cell has 0.0 µB, and its parts 0.0"], "moments_of_the_structures_atoms_bohr_magnetons": [-0.08, 0.08, -0.0, -0.0, 2.29, -2.29, 0.0, -0.0, -0.04, 0.04, -0.03, 0.03, 0.0, 0.0, 2.45, -2.45, 0.0, 0.0, -0.05, 0.05, -0.05, 0.05, -0.0, -0.0, 2.44, -2.44, 0.0, 0.0, -0.05, 0.05, -0.04, 0.04, 0.0, 0.0, 2.44, -2.44, -0.0, 0.0, -0.04, 0.04, -0.05, 0.05, 0.0, -0.0, 2.44, -2.44, 0.0, 0.0, -0.05, 0.05, -0.05, 0.05, 0.0, 0.0, 2.44, -2.44, -0.0, 0.0, -0.05, 0.05, -0.05, 0.05, -0.0, 0.0, 2.44, -2.44, 0.0, 0.0, -0.05, 0.05, -0.05, 0.05, 0.0, -0.0, 2.44, -2.44, -0.0, -0.0, -0.06, 0.06, -0.05, 0.05, -0.0, -0.0, 2.41, -2.41, 0.0, 0.0, -0.03, 0.03, -0.0, 0.0, -0.0, 0.0, -0.0, 0.0, 0.0, -0.0, -0.0, -0.0, 0.0, 0.0, -0.0, -0.0, -0.0, 0.0, 0.0, 0.0, -0.0, 0.0, -0.0, 0.0, -0.0, -0.0, -0.0, 0.0, -0.0, -0.0, 0.0, 0.0, -0.0, 0.0, 0.0, -0.0, -0.02, -0.0, 0.0, 0.0, 0.0, -0.0, 0.0, 0.0, 0.0, -0.0, -0.0, 0.0, 0.0, 0.0, -0.0, 0.0, -0.0, 0.0, -0.0, -0.0, -0.0, 0.0, 0.0, 0.0, -0.0, 0.0, -0.0, -0.0, 0.0, -0.0, -0.0, 0.0, 0.0, -0.0, -0.0, 0.02], "structure": {"cell_A": [[5.281, 0.0, 0.0], [0.0, 7.41, 0.0], [0.0, 0.0, 56.0]], "symbols": "O O O Ca Mn Mn Ca O O O O O O Ca Mn Mn Ca O O O O O O Ca Mn Mn Ca O O O O O O Ca Mn Mn Ca O O O O O O Ca Mn Mn Ca O O O O O O Ca Mn Mn Ca O O O O O O Ca Mn Mn Ca O O O O O O Ca Mn Mn Ca O O O O O O Ca Mn Mn Ca O O O O La Al O O O La Al O O O La Al O O O La Al O O O La Al O O O La Al O O O La Al O O O La Al O O O La Al O O O La Al O O O La Al O O O La Al O O O La Al O O O La Al O O", "substrate_atoms": 90, "positions_from_the_learned_potential_A": [[1.49, 3.61, 7.08], [1.49, 0.1, 7.08], [5.05, 5.56, 7.62], [2.66, 1.85, 7.94], [0.13, 7.35, 8.17], [0.13, 3.76, 8.17], [2.62, 5.56, 7.65], [5.01, 1.85, 8.26], [3.71, 3.95, 9.08], [3.71, 7.16, 9.08], [1.04, 3.95, 9.72], [1.04, 7.16, 9.72], [2.52, 1.85, 10.3], [5.03, 5.56, 10.71], [2.63, 7.4, 10.68], [2.63, 3.71, 10.68], [0.15, 1.85, 10.71], [2.72, 5.56, 11.06], [4.14, 3.44, 11.8], [4.14, 0.27, 11.8], [1.52, 3.45, 12.23], [1.52, 0.26, 12.23], [0.05, 5.56, 12.97], [2.85, 1.85, 13.29], [0.0, 0.0, 13.32], [0.0, 3.7, 13.32], [2.43, 5.56, 13.36], [5.23, 1.85, 13.68], [3.75, 3.97, 14.42], [3.75, 7.15, 14.42], [1.11, 3.97, 14.85], [1.11, 7.15, 14.85], [2.59, 1.85, 15.59], [5.07, 5.56, 15.91], [2.64, 0.0, 15.95], [2.64, 3.7, 15.95], [0.21, 1.85, 15.98], [2.69, 5.56, 16.3], [4.17, 3.44, 17.04], [4.17, 0.26, 17.04], [1.53, 3.44, 17.47], [1.53, 0.26, 17.47], [0.05, 5.56, 18.22], [2.85, 1.85, 18.53], [0.0, 0.0, 18.57], [0.0, 3.7, 18.57], [2.43, 5.56, 18.61], [5.23, 1.85, 18.92], [3.75, 3.97, 19.67], [3.75, 7.15, 19.67], [1.11, 3.97, 20.09], [1.11, 7.15, 20.09], [2.59, 1.85, 20.84], [5.07, 5.56, 21.15], [2.64, 0.0, 21.19], [2.64, 3.7, 21.19], [0.21, 1.85, 21.23], [2.69, 5.56, 21.54], [4.17, 3.44, 22.29], [4.17, 0.26, 22.29], [1.53, 3.44, 22.71], [1.53, 0.26, 22.71], [0.05, 5.56, 23.46], [2.85, 1.85, 23.77], [0.0, 0.0, 23.81], [0.0, 3.7, 23.81], [2.43, 5.56, 23.85], [5.23, 1.85, 24.16], [3.78, 3.97, 24.95], [3.78, 7.15, 24.95], [1.13, 3.97, 25.32], [1.13, 7.15, 25.32], [2.59, 1.85, 26.08], [5.1, 5.56, 26.41], [2.63, 0.0, 26.44], [2.63, 3.7, 26.44], [0.15, 1.85, 26.47], [2.69, 5.56, 26.82], [4.11, 3.46, 27.6], [4.12, 0.24, 27.59], [1.49, 3.43, 27.91], [1.49, 0.27, 27.91], [0.07, 5.56, 28.75], [2.75, 1.85, 29.13], [0.01, 0.0, 29.04], [0.01, 3.7, 29.04], [2.55, 5.56, 29.15], [5.22, 1.85, 29.37], [3.9, 3.89, 30.3], [3.9, 7.22, 30.3], [0.97, 3.7, 48.92], [0.03, 1.85, 47.93], [2.47, 3.71, 47.85], [2.79, 1.85, 48.06], [3.97, 3.7, 46.65], [1.39, 3.7, 46.39], [2.65, 1.85, 45.17], [5.26, 3.7, 45.2], [5.25, 1.85, 45.19], [1.26, 3.7, 43.79], [3.92, 3.7, 43.88], [5.27, 1.85, 42.5], [2.63, 3.7, 42.5], [2.63, 1.85, 42.5], [3.95, 3.7, 41.15], [1.31, 3.7, 41.15], [2.63, 1.85, 39.81], [5.27, 3.7, 39.81], [5.27, 1.85, 39.81], [1.31, 3.7, 38.46], [3.95, 3.7, 38.46], [5.27, 1.85, 37.11], [2.63, 3.7, 37.11], [2.63, 1.85, 37.11], [3.94, 3.73, 35.77], [1.3, 3.73, 35.78], [2.63, 1.85, 34.43], [5.27, 3.69, 34.44], [5.26, 1.85, 34.52], [1.33, 3.62, 33.12], [3.97, 3.63, 33.06], [0.0, 1.85, 31.8], [2.62, 3.71, 31.72], [2.64, 1.85, 31.59], [1.21, 3.86, 30.48], [0.97, 7.41, 48.92], [0.03, 5.56, 47.93], [2.47, 0.0, 47.85], [2.79, 5.56, 48.06], [3.97, 7.41, 46.65], [1.39, 7.41, 46.39], [2.65, 5.56, 45.17], [5.26, 7.41, 45.2], [5.25, 5.56, 45.19], [1.26, 7.41, 43.79], [3.92, 7.41, 43.88], [5.27, 5.56, 42.5], [2.63, 7.41, 42.5], [2.63, 5.56, 42.5], [3.95, 7.41, 41.15], [1.31, 7.41, 41.15], [2.63, 5.56, 39.81], [5.27, 7.41, 39.81], [5.27, 5.56, 39.81], [1.31, 7.41, 38.46], [3.95, 7.41, 38.46], [5.27, 5.56, 37.11], [2.63, 7.41, 37.11], [2.63, 5.56, 37.11], [3.94, 7.38, 35.77], [1.3, 7.38, 35.79], [2.62, 5.56, 34.43], [5.27, 0.01, 34.44], [5.27, 5.55, 34.37], [1.33, 0.08, 33.12], [3.97, 0.07, 33.06], [5.24, 5.56, 31.8], [2.62, 7.4, 31.72], [2.63, 5.56, 31.91], [1.21, 7.25, 30.48]], "relaxed_positions_A": [[1.49, 3.61, 7.08], [1.49, 0.1, 7.08], [5.05, 5.56, 7.62], [2.66, 1.85, 7.94], [0.13, 7.35, 8.17], [0.13, 3.76, 8.17], [2.62, 5.56, 7.65], [5.01, 1.85, 8.26], [3.71, 3.95, 9.08], [3.71, 7.16, 9.08], [1.04, 3.95, 9.72], [1.04, 7.16, 9.72], [2.52, 1.85, 10.3], [5.03, 5.56, 10.71], [2.63, 7.4, 10.68], [2.63, 3.71, 10.68], [0.15, 1.85, 10.71], [2.72, 5.56, 11.06], [4.14, 3.44, 11.8], [4.14, 0.27, 11.8], [1.52, 3.45, 12.23], [1.52, 0.26, 12.23], [0.05, 5.56, 12.97], [2.85, 1.85, 13.29], [0.0, 0.0, 13.32], [0.0, 3.7, 13.32], [2.43, 5.56, 13.36], [5.23, 1.85, 13.68], [3.75, 3.97, 14.42], [3.75, 7.15, 14.42], [1.11, 3.97, 14.85], [1.11, 7.15, 14.85], [2.59, 1.85, 15.59], [5.07, 5.56, 15.91], [2.64, 0.0, 15.95], [2.64, 3.7, 15.95], [0.21, 1.85, 15.98], [2.69, 5.56, 16.3], [4.17, 3.44, 17.04], [4.17, 0.26, 17.04], [1.53, 3.44, 17.47], [1.53, 0.26, 17.47], [0.05, 5.56, 18.22], [2.85, 1.85, 18.53], [0.0, 0.0, 18.57], [0.0, 3.7, 18.57], [2.43, 5.56, 18.61], [5.23, 1.85, 18.92], [3.75, 3.97, 19.67], [3.75, 7.15, 19.67], [1.11, 3.97, 20.09], [1.11, 7.15, 20.09], [2.59, 1.85, 20.84], [5.07, 5.56, 21.15], [2.64, 0.0, 21.19], [2.64, 3.7, 21.19], [0.21, 1.85, 21.23], [2.69, 5.56, 21.54], [4.17, 3.44, 22.29], [4.17, 0.26, 22.29], [1.53, 3.44, 22.71], [1.53, 0.26, 22.71], [0.05, 5.56, 23.46], [2.85, 1.85, 23.77], [0.0, 0.0, 23.81], [0.0, 3.7, 23.81], [2.43, 5.56, 23.85], [5.23, 1.85, 24.16], [3.76, 3.97, 24.92], [3.76, 7.14, 24.92], [1.11, 3.97, 25.33], [1.11, 7.14, 25.33], [2.59, 1.85, 26.07], [5.08, 5.56, 26.39], [2.63, 0.0, 26.43], [2.63, 3.7, 26.43], [0.18, 1.85, 26.47], [2.69, 5.56, 26.8], [4.14, 3.46, 27.56], [4.14, 0.24, 27.56], [1.52, 3.43, 27.92], [1.52, 0.28, 27.92], [0.06, 5.56, 28.75], [2.77, 1.85, 29.1], [0.01, -0.01, 29.03], [0.01, 3.71, 29.03], [2.54, 5.56, 29.13], [5.22, 1.85, 29.35], [3.89, 3.89, 30.29], [3.89, 7.22, 30.29], [0.97, 3.7, 48.95], [0.03, 1.85, 47.95], [2.47, 3.71, 47.87], [2.79, 1.85, 48.08], [3.97, 3.7, 46.67], [1.39, 3.7, 46.42], [2.65, 1.85, 45.19], [5.26, 3.7, 45.22], [5.25, 1.85, 45.22], [1.26, 3.7, 43.82], [3.92, 3.7, 43.9], [5.27, 1.85, 42.52], [2.63, 3.7, 42.52], [2.62, 1.85, 42.52], [3.95, 3.7, 41.18], [1.31, 3.7, 41.18], [2.63, 1.85, 39.83], [5.27, 3.7, 39.83], [5.27, 1.85, 39.83], [1.31, 3.7, 38.48], [3.95, 3.7, 38.48], [5.27, 1.85, 37.14], [2.63, 3.7, 37.13], [2.62, 1.85, 37.14], [3.94, 3.74, 35.77], [1.3, 3.73, 35.8], [2.63, 1.85, 34.44], [5.27, 3.69, 34.44], [5.26, 1.85, 34.54], [1.34, 3.61, 33.11], [3.97, 3.62, 33.05], [0.01, 1.85, 31.76], [2.62, 3.71, 31.72], [2.64, 1.85, 31.55], [1.2, 3.86, 30.48], [0.97, 7.41, 48.95], [0.03, 5.56, 47.95], [2.47, 0.0, 47.87], [2.79, 5.56, 48.08], [3.97, 7.41, 46.67], [1.39, 7.41, 46.42], [2.65, 5.56, 45.19], [5.26, 7.41, 45.22], [5.25, 5.56, 45.22], [1.26, 7.41, 43.82], [3.92, 7.41, 43.9], [5.27, 5.56, 42.52], [2.63, 7.41, 42.52], [2.62, 5.56, 42.52], [3.95, 7.41, 41.18], [1.31, 7.41, 41.18], [2.63, 5.56, 39.83], [5.27, 7.41, 39.83], [5.27, 5.56, 39.83], [1.31, 7.41, 38.48], [3.95, 7.41, 38.48], [5.27, 5.56, 37.14], [2.63, 7.41, 37.13], [2.62, 5.56, 37.14], [3.94, 7.38, 35.77], [1.3, 7.38, 35.8], [2.62, 5.56, 34.44], [5.27, 0.01, 34.44], [5.27, 5.56, 34.35], [1.34, 0.1, 33.12], [3.97, 0.08, 33.05], [5.23, 5.56, 31.76], [2.62, 7.4, 31.72], [2.62, 5.56, 31.91], [1.2, 7.25, 30.48]], "largest_force_eV_per_A": 0.056}, "notes_on_the_results": {"warnings": ["LaAlO₃'s bare levels, and so the dipole, are those of its partly filled plane, and may be far from a real surface's. So may the line-up, where the crystals hardly bond."]}, "run_times": ["structure search with the learned potential PET-MAD and D3 (160 atoms): 416 s on 16 vCPUs (AMD EPYC).", "r²SCAN+rVV10 potentials and edges of a bulk crystal in our DFT code, 2 runs (5 to 20 atoms): 4 to 11 s each on 16 vCPUs (AMD EPYC).", "HSE06 band edges of a bulk crystal in our DFT code, 2 runs (5 to 20 atoms): 5 to 27 s each on 16 vCPUs (AMD EPYC).", "r²SCAN+rVV10 relaxation of a slab in our DFT code, 3 runs (70 to 160 atoms): 114 to 1,096 s each on 16 vCPUs (AMD EPYC, Intel Xeon).", "r²SCAN+rVV10 single point of a slab in our DFT code, 3 runs (70 to 160 atoms): 47 to 329 s each on 16 vCPUs (AMD EPYC, Intel Xeon)."]}